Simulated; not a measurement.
{"material": "amorphous Sb₂₄Ge₂₁Si₈Se₄₇", "family": "chalcogenide glasses", "design": {"Ge": 21, "As": 0, "Sb": 24, "Si": 8, "Ga": 0, "chalcogens": {"Se": 100}}, "nominal_atomic_percent": {"Sb": 24, "Ge": 21, "Si": 8, "Se": 47.0}, "method": "One small cell of this glass, which a learned potential quenched from the melt. r²SCAN-D3 in the DFT code relaxed the atoms without spin, in a cell whose volume the potential had set, and HSE06 was run on the result. A gap lies between a cell's highest filled and lowest empty levels at Γ. The gap without tail states leaves about four orbitals per hundred atoms out of each band. The formation energy is from the elements' crystals, with no correction. The quench is many orders of magnitude faster than any real melt's, and the glass has no hydrogen or pores, so a deposited film may be denser or lighter. This composition may crystallise or unmix when it is really melted. In tests r²SCAN-D3 lowered the potential's resting cells by 20 to 75 meV/atom, so the potential's structures are approximate.", "check_against_measurements": "None of these values has been checked against measurements.", "atoms_in_the_cell": {"Ge": 17, "Sb": 20, "Se": 39, "Si": 7}, "shows_crystalline_order": false, "formation_energy_ev_per_atom": -0.139, "r2scan_gap_ev": 0.39, "r2scan_gap_without_tail_states_ev": 1.414, "hse06_gap_ev": 0.612, "hse06_gap_without_tail_states_ev": 1.77, "relaxation": {"converged": true, "steps": 25, "energy_change_ev": -2.131, "largest_force_left_ev_per_angstrom": 0.042}, "structure_from_the_learned_potential": {"cubic_cell_side_angstrom": 13.53, "positions_angstrom": {"Ge": [[3.722, 10.517, 4.075], [2.493, 5.675, 5.739], [3.39, 7.642, 0.94], [10.79, 9.403, 11.591], [11.757, 0.798, 5.096], [12.091, 11.211, 10.49], [9.203, 3.557, 1.407], [8.587, 1.256, 9.407], [5.281, 10.163, 9.836], [9.225, 8.914, 0.838], [7.684, 7.928, 4.88], [0.155, 1.983, 8.222], [6.514, 13.314, 9.484], [4.166, 9.934, 0.052], [4.582, 6.94, 8.814], [12.946, 8.266, 9.264], [12.28, 2.034, 1.536]], "Sb": [[8.812, 3.89, 8.692], [9.369, 5.052, 11.268], [2.391, 12.634, 9.561], [10.749, 0.031, 10.697], [11.758, 4.607, 1.089], [9.604, 8.964, 6.652], [6.233, 4.478, 12.69], [1.738, 8.798, 10.723], [11.058, 10.608, 4.788], [0.916, 11.386, 11.718], [11.216, 6.642, 5.999], [12.069, 3.848, 11.679], [1.074, 8.968, 5.692], [8.78, 12.687, 12.612], [4.711, 12.342, 11.347], [12.833, 1.055, 12.488], [9.002, 10.779, 2.797], [6.101, 7.352, 2.467], [10.82, 12.297, 1.111], [12.419, 8.25, 3.89]], "Se": [[4.592, 2.939, 11.374], [0.306, 1.413, 3.426], [6.08, 4.739, 8.344], [1.555, 1.588, 10.126], [11.558, 3.288, 5.39], [2.775, 0.639, 0.068], [10.709, 7.561, 10.074], [1.635, 3.093, 6.6], [3.667, 0.72, 3.767], [13.058, 0.009, 7.15], [8.076, 5.506, 5.14], [1.615, 11.396, 5.098], [13.314, 6.596, 7.568], [5.2, 3.507, 1.354], [6.171, 8.034, 10.344], [8.494, 2.757, 12.653], [11.5, 8.575, 0.186], [0.557, 5.388, 10.828], [5.46, 1.118, 7.767], [0.967, 7.454, 0.45], [6.072, 9.79, 1.639], [6.898, 11.17, 8.424], [8.181, 6.727, 0.996], [6.19, 13.265, 1.509], [11.757, 3.218, 8.932], [3.173, 9.664, 8.658], [9.19, 0.426, 7.171], [3.844, 6.347, 12.363], [7.119, 2.127, 4.498], [2.745, 11.218, 1.73], [12.499, 10.385, 8.247], [2.874, 8.168, 3.913], [10.128, 1.124, 2.192], [5.698, 7.863, 6.541], [0.947, 5.175, 3.795], [1.629, 3.757, 0.402], [4.573, 4.631, 4.838], [6.598, 12.26, 5.139], [8.498, 10.023, 12.152]], "Si": [[3.918, 13.199, 1.77], [3.637, 2.749, 13.425], [6.073, 5.631, 6.234], [7.128, 0.671, 6.27], [5.92, 0.355, 3.695], [0.207, 3.307, 4.806], [1.685, 5.691, 12.75]]}}, "structure_relaxed_by_dft": {"cubic_cell_side_angstrom": 13.53, "positions_angstrom": {"Ge": [[3.838, 10.227, 4.188], [2.481, 6.002, 5.679], [3.191, 7.586, 1.132], [11.089, 9.668, 11.632], [11.438, 0.778, 5.137], [12.107, 11.34, 10.157], [9.035, 3.653, 1.235], [8.763, 1.004, 9.253], [5.472, 9.946, 9.996], [9.48, 9.467, 1.011], [7.454, 7.897, 4.651], [0.205, 1.638, 8.08], [6.513, 13.373, 9.819], [3.758, 9.837, 0.094], [5.038, 6.794, 8.684], [12.868, 8.188, 8.923], [12.115, 2.286, 1.718]], "Sb": [[9.6, 3.501, 8.476], [9.555, 4.845, 11.056], [2.673, 12.357, 9.479], [10.893, 0.137, 10.71], [11.621, 4.821, 1.251], [9.308, 8.832, 6.365], [6.094, 4.553, 12.545], [1.713, 8.477, 10.265], [10.505, 11.006, 4.898], [0.962, 11.055, 11.341], [11.242, 7.036, 5.177], [12.101, 3.745, 12.148], [0.949, 9.387, 5.937], [8.929, 12.717, 12.605], [4.602, 11.79, 11.74], [12.776, 0.967, 13.0], [8.622, 11.224, 2.787], [6.453, 7.439, 2.113], [10.838, 12.614, 1.233], [12.519, 9.284, 3.85]], "Se": [[4.372, 3.016, 11.328], [0.095, 1.45, 3.486], [6.409, 4.765, 8.055], [1.493, 1.197, 10.037], [11.397, 3.309, 5.522], [2.756, 0.586, 13.519], [11.59, 7.467, 10.879], [1.589, 2.89, 6.601], [3.528, 0.891, 3.739], [12.814, 13.32, 7.021], [7.918, 5.477, 4.721], [2.229, 11.558, 5.502], [12.622, 6.436, 7.333], [5.471, 3.363, 1.22], [6.583, 7.853, 10.241], [8.523, 2.811, 12.391], [11.834, 9.806, 0.403], [0.694, 4.858, 11.025], [5.577, 1.163, 7.94], [0.83, 7.32, 0.407], [6.089, 9.701, 0.914], [7.064, 11.189, 8.738], [8.982, 7.16, 1.342], [6.011, 13.213, 1.61], [12.105, 3.041, 9.193], [3.479, 9.472, 8.559], [9.17, 0.048, 7.041], [3.866, 6.439, 12.428], [7.04, 1.983, 4.618], [2.683, 11.199, 1.93], [11.819, 10.163, 8.085], [2.349, 8.131, 4.057], [9.862, 1.448, 2.297], [5.487, 7.759, 6.181], [0.72, 5.222, 4.013], [1.906, 3.863, 0.874], [4.286, 4.62, 4.675], [6.253, 12.159, 5.252], [8.719, 10.082, 12.19]], "Si": [[3.741, 13.232, 1.818], [3.667, 2.716, 13.482], [5.966, 5.475, 5.921], [7.029, 0.486, 6.373], [5.744, 0.317, 3.79], [0.051, 3.302, 4.953], [1.778, 5.567, 12.894]]}}, "run_times": ["a learned potential's quench at 0.5 K/ps in LAMMPS, 4 melts to a run, 4 runs (400 atoms): 4,452 to 5,730 s each on 4 vCPUs (AMD EPYC, Intel Xeon).", "a learned potential's quench of 6 small cells in LAMMPS (81 atoms): 245 s on 4 vCPUs (AMD EPYC).", "r²SCAN-D3 relaxation, 6 runs (78 to 83 atoms): 204 to 370 s each on 16 vCPUs (AMD EPYC, Intel Xeon).", "r²SCAN-D3 single point, 6 runs (78 to 83 atoms): 9 to 61 s each on 16 vCPUs (AMD EPYC, Intel Xeon).", "HSE06 single point, 6 runs (78 to 83 atoms): 27 to 50 s each on 16 vCPUs (AMD EPYC, Intel Xeon)."]}